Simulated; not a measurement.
{"formula": "BaCoCm2S5", "space_group": "I4/mcm", "property": "Bader charges", "method": {"name": "r²SCAN, with Bader's analysis of the density", "program": "our DFT code", "known_error": "In our tests on over 100 crystals, our DFT code's and VASP's mean charges of an element differed by 0.01 e in the median, and by about 0.3 e at most, in perchlorates, where our DFT code's match a calculation with all the electrons."}, "notes": ["Sites are numbered by element in the order of the structure's list, and are given only where an element's atoms differ by 0.05 e or more.", "A Bader charge is not an oxidation state: in a salt it's usually smaller, and in an alloy it also counts how the atoms share the space.", "Our own script averages the atoms' charges, and gives any maximum of the density on a bond between two like atoms of a non-metal or metalloid to those atoms.", "The values leave out spin–orbit coupling.", "The remaining notes are on the crystal's structure and ground state.", "Nearly all the compounds of Cm from which the hull is built are copies of like elements' compounds, so a missing competing phase is likelier than usual.", "r²SCAN can choose the wrong magnetic order, or give one to a crystal that really has none."], "caution": "The crystal's structure or ground state is in some doubt; see the notes after the results.", "structure": {"cell": {"a": 7.77, "c": 13.503}, "sites": [["Ba", "4a", 0, 0, 0.25], ["Co", "4b", 0, 0.5, 0.25], ["Cm", "8h", 0.1626, 0.6626, 0], ["S", "4c", 0, 0, 0], ["S", "16l", 0.1472, 0.6472, 0.3659]], "relaxed_in": "r²SCAN", "starting_structure": "a guess, made by putting other elements into another crystal's structure, with its cell estimated from like compounds, by learned potentials and a fit to DFT's volumes"}, "values": {"mean_charges_e": {"Ba": 1.53, "Co": 0.88, "Cm": 1.84, "S": -1.22}, "charges_of_unlike_sites_e": {"S1": -1.26, "S2": -1.21}, "mean_basin_volumes_Å3": {"Ba": 25.6, "Co": 12.4, "Cm": 18.8, "S": 25.7}}, "ground_state": {"method": "r²SCAN", "program": "our DFT code", "energy_above_hull_meV_per_atom": 20, "magnetic_order": "antiferromagnetic"}, "notes_on_the_results": {"notes": ["The remaining notes are on the crystal's structure and ground state.", "The ground state's band edges weren't searched for again with spin–orbit coupling, so its gap with that may be too wide.", "Without a U, the gap in r²SCAN of a compound with moments on an open d shell can be several times too narrow."]}, "run_times": {"this_property": ["Our DFT code, r²SCAN single point with Bader charges (36 atoms, 75 k-points, spin-polarised): 49 s on 16 vCPUs (AMD EPYC)."]}}